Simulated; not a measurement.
{"material": "Pnma La₂S₃(101) on Fm-3m LaP(100)", "family": "junctions of semiconductors and insulators", "design": {"substrate": "LaP", "film": "La2S3", "fit": 1}, "method": "Our DFT code. r²SCAN+rVV10 with PAW at 480 eV and a dipole correction, on two stoichiometric slabs that meet at one interface, in vacuum. A metal's slab is about 12 Å thick, and another's about 18 to 22 Å, or less in the densest crystals. The learned potential PET-MAD, with D3, thins the strained film, relaxes each slab's far face, and searches the placings of a few stored endings. It moves a magnetic metal, and some other magnets, only as a whole, and those thin as a usual metal does. For up to three pairs of endings, DFT then relaxes up to 6 Å on each side of the interface, with the rest of the film rigid, and the same atoms of each slab alone. The values are those of the pair with the highest work of separation less the cost of its two cuts, which is the potential's less what the bare slabs gain in DFT. Band edges are the unstrained bulk crystals' in HSE06, plus spin–orbit shifts from r²SCAN in VASP where an element is as heavy as Cu (in a magnet, only with Se, Br, Te or I). They are lined up by the atoms' potentials in each slab's middle, and followed to the interface along any field there. Where a metal's carriers enter r²SCAN's own bands, they are read just behind the relaxed atoms. The crystals were relaxed once beforehand in VASP's r²SCAN+rVV10, and PET-MAD ranked their faces.", "check_against_measurements": {"summary": "The valence offsets were compared with published measurements on 103 pairs, whatever face was measured, and the conduction offsets on 40, many of them derived from measured gaps. They were 0.91 and 0.93 eV off (root mean square). Half of the valence offsets were within 0.38 eV, but 19 missed by over 1 eV, and the worst by 3.9 eV. Sorted afterwards, those with a face that is said to be made neutral by a partly filled plane, or with a warning of a field, did no better than predicting no change, and those with a gap of over 6 eV were about 1.2 eV off. The work and the dipole are unchecked. About a fifth of the library was added after this comparison: most of its magnets, ordered alloys and semimetals, every crystal of over 24 atoms, and those with Pr, Nd or a noble gas.", "properties": {"valence offset": {"bar": "missed, with a mean error in a change of 0.92 eV, against a bar of 0.35 and 1.76 for predicting no change", "least_change_taken_as_resolved": "0.95 eV"}, "conduction offset": {"bar": "missed, with a mean error in a change of 0.70 eV, against a bar of 0.35 and 1.42 for predicting no change", "least_change_taken_as_resolved": "0.95 eV"}}}, "known_limit": "Our DFT code often warns that a k-mesh, which is shifted off Γ, lacks the crystal's symmetry. For 107 bulk crystals with that warning, the HSE06 gaps were within 0.1 eV of VASP's. Its effect on the slabs is untested.", "no_result": "The band edges of bulk La₂S₃ couldn't be calculated, so no DFT was run on the interface. The electrons did not reach self-consistency.", "run_times": ["structure search with the learned potential PET-MAD and D3 (144 atoms): 188 s on 16 vCPUs (AMD EPYC).", "r²SCAN+rVV10 potentials and edges of a bulk crystal in our DFT code, 2 runs (2 to 20 atoms): 5 to 9 s each on 16 vCPUs (AMD EPYC).", "HSE06 band edges of a bulk crystal in our DFT code (2 atoms): 6 s on 16 vCPUs (AMD EPYC).", "HSE06 band edges of a bulk crystal in our DFT code (20 atoms): 6 s on 60 vCPUs (AMD EPYC)."]}